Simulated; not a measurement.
{"series": "Diffusion of the Ti vacancy along grain boundaries of TiSi2 (C54)", "what_changes": "the boundary", "about": "These values are gathered from the members' own records, and the series may have further members that aren't given here. A pair of members is compared in the methods that have both. The methods disagree on it if two put it in opposite orders, each by more than any stated margin, and it's otherwise too close to tell if one is within that margin. Signs are counted likewise. A percentage is null where the mean size is within the margin. Agreement between methods doesn't show that they're right.", "quantities": [{"quantity": "migration barrier in the easiest direction, in eV", "methods_and_checks": ["r²SCAN forms and saddles in the DFT code, from a learned potential's search, with the other methods as single points on those structures, scaled to their own lattices. They're at 0 K, with one defect in a small periodic cell. Each migration barrier counts from the lowest state in its own cell, so a boundary that binds the mover can have a higher one than the crystal and still carry more. A migration barrier leaves out the cost of forming the defect. Antisites weren't sought beside a guest, while one of the host's own defects stands for any small group that was found with that atom less or more. Too few measurements could be compared to pass or fail our migration barriers in conducting compounds. The mean error of r²SCAN was 1.56 eV for 3 loosely measured activation energies of guests in films of TiN (205% of their size, with all of ours too high). Such measurements disagree widely, and a film may have open gaps between its grains."], "members": [{"member": "(011) twin boundary", "r²SCAN": 2.48, "PBEsol": 2.5, "RPBE": 2.33}, {"member": "(101) twin boundary", "r²SCAN": 3.24, "PBEsol": 3.2, "RPBE": 2.95}, {"member": "(131) twin boundary", "note": "For the Ti vacancy, at the boundary: in this narrow cell it can travel through its periodic image, by a closed row of displaced atoms or by leaving a part of itself behind, which is no lone defect's route. Such forms, and the hops whose proposed paths do so, were set aside. ", "r²SCAN": 3.57, "PBEsol": 3.53, "RPBE": 3.25}, {"member": "(113) twin boundary", "note": "For the Ti vacancy, at the boundary: in this narrow cell it can travel through its periodic image, by a closed row of displaced atoms or by leaving a part of itself behind, which is no lone defect's route. Such forms, and the hops whose proposed paths do so, were set aside. For the Ti vacancy, at the boundary: its highest hop along [1-10] moves 4 atoms at once, by 7.5 Å in all, in a cell only 8.3 Å wide, so its barrier may depend on that width.", "r²SCAN": 2.5, "PBEsol": 2.6, "RPBE": 2.32}], "agreement": {"margin": 0.05, "all methods": {"on_each_member's_sign": {"agree": 4, "disagree": 0}, "on_each_pair's_order": {"agree": 5, "disagree": 0, "too_close_to_tell": 1}}, "PBEsol against r²SCAN": {"on_each_member's_sign": {"agree": 4, "disagree": 0}, "on_each_pair's_order": {"agree": 5, "disagree": 0, "too_close_to_tell": 1}, "mean_difference": 0.01, "mean_absolute_difference_as_percent_of_the_mean_size": 1.7, "mean_absolute_difference_in_changes_between_members_as_percent_of_their_mean_size": 12.0}, "RPBE against r²SCAN": {"on_each_member's_sign": {"agree": 4, "disagree": 0}, "on_each_pair's_order": {"agree": 5, "disagree": 0, "too_close_to_tell": 1}, "mean_difference": -0.235, "mean_absolute_difference_as_percent_of_the_mean_size": 8.0, "mean_absolute_difference_in_changes_between_members_as_percent_of_their_mean_size": 15.5}}}, {"quantity": "segregation energy of the lowest state, in eV (negative where it's bound)", "methods_and_checks": ["r²SCAN forms and saddles in the DFT code, from a learned potential's search, with the other methods as single points on those structures, scaled to their own lattices. They're at 0 K, with one defect in a small periodic cell. Each migration barrier counts from the lowest state in its own cell, so a boundary that binds the mover can have a higher one than the crystal and still carry more. A migration barrier leaves out the cost of forming the defect. Antisites weren't sought beside a guest, while one of the host's own defects stands for any small group that was found with that atom less or more. Too few measurements could be compared to pass or fail our migration barriers in conducting compounds. The mean error of r²SCAN was 1.56 eV for 3 loosely measured activation energies of guests in films of TiN (205% of their size, with all of ours too high). Such measurements disagree widely, and a film may have open gaps between its grains. "], "members": [{"member": "(011) twin boundary", "r²SCAN": -0.45, "PBEsol": -0.34, "RPBE": -0.37}, {"member": "(101) twin boundary", "r²SCAN": -0.62, "PBEsol": -0.58, "RPBE": -0.55}, {"member": "(131) twin boundary", "note": "For the Ti vacancy, at the boundary: in this narrow cell it can travel through its periodic image, by a closed row of displaced atoms or by leaving a part of itself behind, which is no lone defect's route. Such forms, and the hops whose proposed paths do so, were set aside. ", "r²SCAN": -1.21, "PBEsol": -1.15, "RPBE": -1.1}, {"member": "(113) twin boundary", "note": "For the Ti vacancy, at the boundary: in this narrow cell it can travel through its periodic image, by a closed row of displaced atoms or by leaving a part of itself behind, which is no lone defect's route. Such forms, and the hops whose proposed paths do so, were set aside. For the Ti vacancy, at the boundary: its highest hop along [1-10] moves 4 atoms at once, by 7.5 Å in all, in a cell only 8.3 Å wide, so its barrier may depend on that width.", "r²SCAN": -1.6, "PBEsol": -1.62, "RPBE": -1.45}], "agreement": {"margin": 0.05, "all methods": {"on_each_member's_sign": {"agree": 4, "disagree": 0}, "on_each_pair's_order": {"agree": 6, "disagree": 0}}, "PBEsol against r²SCAN": {"on_each_member's_sign": {"agree": 4, "disagree": 0}, "on_each_pair's_order": {"agree": 6, "disagree": 0}, "mean_difference": 0.0475, "mean_absolute_difference_as_percent_of_the_mean_size": 5.9, "mean_absolute_difference_in_changes_between_members_as_percent_of_their_mean_size": 10.1}, "RPBE against r²SCAN": {"on_each_member's_sign": {"agree": 4, "disagree": 0}, "on_each_pair's_order": {"agree": 6, "disagree": 0}, "mean_difference": 0.102, "mean_absolute_difference_as_percent_of_the_mean_size": 10.6, "mean_absolute_difference_in_changes_between_members_as_percent_of_their_mean_size": 6.7}}}, {"quantity": "migration barrier in the easiest direction less the perfect crystal's, in eV", "methods_and_checks": ["r²SCAN forms and saddles in the DFT code, from a learned potential's search, with the other methods as single points on those structures, scaled to their own lattices. They're at 0 K, with one defect in a small periodic cell. Each migration barrier counts from the lowest state in its own cell, so a boundary that binds the mover can have a higher one than the crystal and still carry more. A migration barrier leaves out the cost of forming the defect. Antisites weren't sought beside a guest, while one of the host's own defects stands for any small group that was found with that atom less or more. Too few measurements could be compared to pass or fail our migration barriers in conducting compounds. The mean error of r²SCAN was 1.56 eV for 3 loosely measured activation energies of guests in films of TiN (205% of their size, with all of ours too high). Such measurements disagree widely, and a film may have open gaps between its grains."], "members": [{"member": "(011) twin boundary", "r²SCAN": -1.37, "PBEsol": -1.35, "RPBE": -1.24}, {"member": "(101) twin boundary", "r²SCAN": -0.6, "PBEsol": -0.64, "RPBE": -0.62}, {"member": "(131) twin boundary", "note": "For the Ti vacancy, at the boundary: in this narrow cell it can travel through its periodic image, by a closed row of displaced atoms or by leaving a part of itself behind, which is no lone defect's route. Such forms, and the hops whose proposed paths do so, were set aside. ", "r²SCAN": -0.28, "PBEsol": -0.32, "RPBE": -0.32}, {"member": "(113) twin boundary", "note": "For the Ti vacancy, at the boundary: in this narrow cell it can travel through its periodic image, by a closed row of displaced atoms or by leaving a part of itself behind, which is no lone defect's route. Such forms, and the hops whose proposed paths do so, were set aside. For the Ti vacancy, at the boundary: its highest hop along [1-10] moves 4 atoms at once, by 7.5 Å in all, in a cell only 8.3 Å wide, so its barrier may depend on that width.", "r²SCAN": -1.34, "PBEsol": -1.24, "RPBE": -1.25}], "agreement": {"margin": 0.05, "all methods": {"on_each_member's_sign": {"agree": 4, "disagree": 0}, "on_each_pair's_order": {"agree": 5, "disagree": 0, "too_close_to_tell": 1}}, "PBEsol against r²SCAN": {"on_each_member's_sign": {"agree": 4, "disagree": 0}, "on_each_pair's_order": {"agree": 5, "disagree": 0, "too_close_to_tell": 1}, "mean_difference": 0.01, "mean_absolute_difference_as_percent_of_the_mean_size": 5.6, "mean_absolute_difference_in_changes_between_members_as_percent_of_their_mean_size": 12.0}, "RPBE against r²SCAN": {"on_each_member's_sign": {"agree": 4, "disagree": 0}, "on_each_pair's_order": {"agree": 5, "disagree": 0, "too_close_to_tell": 1}, "mean_difference": 0.04, "mean_absolute_difference_as_percent_of_the_mean_size": 7.8, "mean_absolute_difference_in_changes_between_members_as_percent_of_their_mean_size": 15.5}}}, {"quantity": "activation energy of that mover's dilute flux in the easiest direction less the perfect crystal's, in eV (with the segregation energy counted)", "methods_and_checks": ["r²SCAN forms and saddles in the DFT code, from a learned potential's search, with the other methods as single points on those structures, scaled to their own lattices. They're at 0 K, with one defect in a small periodic cell. Each migration barrier counts from the lowest state in its own cell, so a boundary that binds the mover can have a higher one than the crystal and still carry more. A migration barrier leaves out the cost of forming the defect. Antisites weren't sought beside a guest, while one of the host's own defects stands for any small group that was found with that atom less or more. Too few measurements could be compared to pass or fail our migration barriers in conducting compounds. The mean error of r²SCAN was 1.56 eV for 3 loosely measured activation energies of guests in films of TiN (205% of their size, with all of ours too high). Such measurements disagree widely, and a film may have open gaps between its grains. "], "members": [{"member": "(011) twin boundary", "r²SCAN": -1.82, "PBEsol": -1.69, "RPBE": -1.61}, {"member": "(101) twin boundary", "r²SCAN": -1.22, "PBEsol": -1.22, "RPBE": -1.17}, {"member": "(131) twin boundary", "note": "For the Ti vacancy, at the boundary: in this narrow cell it can travel through its periodic image, by a closed row of displaced atoms or by leaving a part of itself behind, which is no lone defect's route. Such forms, and the hops whose proposed paths do so, were set aside. ", "r²SCAN": -1.49, "PBEsol": -1.47, "RPBE": -1.43}, {"member": "(113) twin boundary", "note": "For the Ti vacancy, at the boundary: in this narrow cell it can travel through its periodic image, by a closed row of displaced atoms or by leaving a part of itself behind, which is no lone defect's route. Such forms, and the hops whose proposed paths do so, were set aside. For the Ti vacancy, at the boundary: its highest hop along [1-10] moves 4 atoms at once, by 7.5 Å in all, in a cell only 8.3 Å wide, so its barrier may depend on that width.", "r²SCAN": -2.95, "PBEsol": -2.87, "RPBE": -2.7}], "agreement": {"margin": 0.05, "all methods": {"on_each_member's_sign": {"agree": 4, "disagree": 0}, "on_each_pair's_order": {"agree": 6, "disagree": 0}}, "PBEsol against r²SCAN": {"on_each_member's_sign": {"agree": 4, "disagree": 0}, "on_each_pair's_order": {"agree": 6, "disagree": 0}, "mean_difference": 0.0575, "mean_absolute_difference_as_percent_of_the_mean_size": 3.1, "mean_absolute_difference_in_changes_between_members_as_percent_of_their_mean_size": 8.2}, "RPBE against r²SCAN": {"on_each_member's_sign": {"agree": 4, "disagree": 0}, "on_each_pair's_order": {"agree": 6, "disagree": 0}, "mean_difference": 0.143, "mean_absolute_difference_as_percent_of_the_mean_size": 7.6, "mean_absolute_difference_in_changes_between_members_as_percent_of_their_mean_size": 13.6}}}]}